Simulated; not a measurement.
{"formula": "Y11Rh4Ga9", "space_group": "Cmmm", "property": "Bader charges", "method": {"name": "r²SCAN, with Bader's analysis of the density", "program": "our DFT code", "known_error": "In our tests on over 100 crystals, our DFT code's and VASP's mean charges of an element differed by 0.01 e in the median, and by about 0.3 e at most, in perchlorates, where our DFT code's match a calculation with all the electrons."}, "notes": ["Sites are numbered by element in the order of the structure's list, and are given only where an element's atoms differ by 0.05 e or more.", "A Bader charge is not an oxidation state: in a salt it's usually smaller, and in an alloy it also counts how the atoms share the space.", "Our own script averages the atoms' charges, and gives any maximum of the density on a bond between two like atoms of a non-metal or metalloid to those atoms.", "Electrons between the atoms, as in an electride, count as an atom's unless the density has a maximum there."], "structure": {"cell": {"a": 13.87, "b": 20.753, "c": 3.623}, "sites": [["Y", "2a", 0, 0, 0], ["Y", "4g", 0.3071, 0, 0], ["Y", "4i", 0, 0.1682, 0], ["Y", "4i", 0, 0.3735, 0], ["Y", "8p", 0.2403, 0.1711, 0], ["Rh", "8q", 0.1568, 0.3979, 0.5], ["Ga", "2c", 0.5, 0, 0.5], ["Ga", "8q", 0.1014, 0.268, 0.5], ["Ga", "8q", 0.1476, 0.0691, 0.5]], "relaxed_in": "r²SCAN", "starting_structure": "a guess, made by putting other elements into a known structure and scaling its cell"}, "values": {"mean_charges_e": {"Y": 1.52, "Rh": -1.63, "Ga": -1.13}, "charges_of_unlike_sites_e": {"Y1": 1.48, "Y2": 1.62, "Y3": 1.41, "Y4": 1.63, "Y5": 1.48, "Ga1": -0.84, "Ga2": -1.2, "Ga3": -1.15}, "mean_basin_volumes_Å3": {"Y": 16.5, "Rh": 24.1, "Ga": 27.0}}, "ground_state": {"method": "r²SCAN", "program": "our DFT code", "energy_above_hull_meV_per_atom": 69, "magnetic_order": "none"}, "run_times": {"this_property": ["Our DFT code, r²SCAN single point with Bader charges (24 atoms, 168 k-points): 41 s on 16 vCPUs (Intel Xeon)."]}}